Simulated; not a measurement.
{"formula": "MgCdP2O7", "space_group": "C2", "property": "Bader charges", "method": {"name": "r²SCAN, with Bader's analysis of the density", "program": "our DFT code", "known_error": "In our tests on over 100 crystals, our DFT code's and VASP's mean charges of an element differed by 0.01 e in the median, and by about 0.3 e at most, in perchlorates, where our DFT code's match a calculation with all the electrons."}, "notes": ["Sites are numbered by element in the order of the structure's list, and are given only where an element's atoms differ by 0.05 e or more.", "A Bader charge is not an oxidation state: in a salt it's usually smaller, and in an alloy it also counts how the atoms share the space.", "Our own script averages the atoms' charges, and gives any maximum of the density on a bond between two like atoms of a non-metal or metalloid to those atoms.", "The remaining notes are on the crystal's structure and ground state.", "The gap in r²SCAN is typically 20 to 30% too narrow, by our tests."], "structure": {"cell": {"a": 6.637, "b": 8.513, "c": 4.538, "beta": 101.86}, "sites": [["Mg", "2a", 0, 0, 0], ["Cd", "2a", 0, 0.615, 0], ["P", "4c", 0.2127, 0.3222, 0.4118], ["O", "2b", 0, 0.3747, 0.5], ["O", "4c", 0.1327, 0.8173, 0.2908], ["O", "4c", 0.1886, 0.1672, 0.2457], ["O", "4c", 0.2464, 0.9594, 0.7858]], "relaxed_in": "r²SCAN", "starting_structure": "a guess, made by putting other elements into another crystal's structure, and relaxing or resizing it with learned potentials"}, "values": {"mean_charges_e": {"Mg": 1.79, "Cd": 1.44, "P": 3.89, "O": -1.57}, "charges_of_unlike_sites_e": {"O1": -1.63, "O2": -1.56, "O3": -1.59, "O4": -1.55}, "mean_basin_volumes_Å3": {"Mg": 4.8, "Cd": 14.5, "P": 2.7, "O": 14.4}}, "ground_state": {"method": "r²SCAN", "program": "our DFT code", "energy_above_hull_meV_per_atom": 0, "magnetic_order": "none"}, "run_times": {"this_property": ["Our DFT code, r²SCAN single point with Bader charges (11 atoms, 324 k-points): 44 s on 4 vCPUs (Intel Xeon)."]}}